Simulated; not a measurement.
{"formula": "Sc5GaSb2", "space_group": "I4/mcm", "property": "a calculation that gave no result", "of": {"calculation": "magnetocrystalline anisotropy", "settings": {"functional": "r2SCAN", "self-consistent": false}}, "method": {"name": "magnetocrystalline anisotropy, for the crystal as relaxed in r²SCAN", "program": "dft"}, "notes": ["The remaining notes are on the crystal's structure and ground state.", "r²SCAN can give a metal moments that are too large, or that the real one lacks, and can choose the wrong order."], "structure": {"cell": {"a": 11.131, "c": 5.687}, "sites": [["Sc", "4b", 0, 0.5, 0.25], ["Sc", "16k", 0.0767, 0.2118, 0], ["Ga", "4a", 0, 0, 0.25], ["Sb", "8h", 0.1615, 0.6615, 0]], "relaxed_in": "r²SCAN", "starting_structure": "a guess, made by putting other elements into another crystal's structure, and relaxing or resizing it with learned potentials"}, "ground_state": {"method": "r²SCAN", "program": "dft", "energy_above_hull_meV_per_atom": 0, "magnetic_order": "ferromagnetic"}, "notes_on_the_results": {"notes": ["The anisotropy is not settled, since the spins' response to spin–orbit coupling could not be solved."]}, "run_times": {"this_calculation": ["r²SCAN single point with force-theorem magnetic anisotropy, stopped by an error (16 atoms, 192 k-points, spin-polarised): 92 s on 16 vCPUs (AMD EPYC)."]}}